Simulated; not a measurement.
{"series": "The (20-25) twin boundary in WC type crystals", "what_changes": "the crystal", "about": "These values are gathered from the members' own records, and the series may have further members that aren't given here. A pair of members is compared in the methods that have both. The methods disagree on it if two put it in opposite orders, each by more than any stated margin, and it's otherwise too close to tell if one is within that margin. Signs are counted likewise. A percentage is null where the mean size is within the margin. Agreement between methods doesn't show that they're right.", "quantities": [{"quantity": "the boundary's energy, in J/m²", "methods_and_checks": [{"for": ["MoP"], "about": "DFT at 0 K in the DFT code, on the lowest form that a search with potentials found, but for any that was set aside. r²SCAN relaxed it, and PBEsol and RPBE are single points, scaled to their own bulk volumes. The boundary has the crystal's own composition. The parted faces keep the boundary's repeat, with no larger reconstruction, and may keep part of the boundary. A larger repeat or a further search may find a weaker cut. Our energies of conducting compounds' boundaries have no lab check, as we found no usable measurement."}, {"for": ["TaN", "WC"], "about": "DFT at 0 K in the DFT code, on the lowest form that a search with potentials found, but for any that was set aside. r²SCAN relaxed it, and PBEsol and RPBE are single points, scaled to their own bulk volumes. The boundary has the crystal's own composition. The parted faces keep the boundary's repeat, or a small multiple of it, with no larger reconstruction, and may keep part of the boundary. A larger repeat or a further search may find a weaker cut. Our energies of conducting compounds' boundaries have no lab check, as we found no usable measurement."}], "members": [{"member": "MoP", "note": "Few or none of the search's random starts led straight to this form, so a lower one may well exist. The grains are distorted even in their middles (an atom's neighbours lie up to 0.22 Å from their places), so the two boundaries interact. ", "r²SCAN": 1.671, "PBEsol": 1.655, "RPBE": 1.47}, {"member": "TaN", "r²SCAN": 2.211, "PBEsol": 2.229, "RPBE": 1.856}, {"member": "WC", "note": "Few or none of the search's random starts led straight to this form, so a lower one may well exist. With all its atoms free, an earlier cleaved cell's thin grains or its second boundary changed. So the half of this one around that boundary was held, which can leave the work a few per cent high.", "r²SCAN": 2.906, "PBEsol": 2.918, "RPBE": 2.672}], "agreement": {"margin": 0.02, "all methods": {"on_each_member's_sign": {"agree": 3, "disagree": 0}, "on_each_pair's_order": {"agree": 3, "disagree": 0}}, "PBEsol against r²SCAN": {"on_each_member's_sign": {"agree": 3, "disagree": 0}, "on_each_pair's_order": {"agree": 3, "disagree": 0}, "mean_difference": 0.00467, "mean_absolute_difference_as_percent_of_the_mean_size": 0.7, "mean_absolute_difference_in_changes_between_members_as_percent_of_their_mean_size": 2.8}, "RPBE against r²SCAN": {"on_each_member's_sign": {"agree": 3, "disagree": 0}, "on_each_pair's_order": {"agree": 3, "disagree": 0}, "mean_difference": -0.263, "mean_absolute_difference_as_percent_of_the_mean_size": 11.6, "mean_absolute_difference_in_changes_between_members_as_percent_of_their_mean_size": 12.5}}}, {"quantity": "the work of separation, in J/m²", "methods_and_checks": [{"for": ["MoP"], "about": "DFT at 0 K in the DFT code, on the lowest form that a search with potentials found, but for any that was set aside. r²SCAN relaxed it, and PBEsol and RPBE are single points, scaled to their own bulk volumes. The boundary has the crystal's own composition. The parted faces keep the boundary's repeat, with no larger reconstruction, and may keep part of the boundary. A larger repeat or a further search may find a weaker cut. Our energies of conducting compounds' boundaries have no lab check, as we found no usable measurement."}, {"for": ["TaN", "WC"], "about": "DFT at 0 K in the DFT code, on the lowest form that a search with potentials found, but for any that was set aside. r²SCAN relaxed it, and PBEsol and RPBE are single points, scaled to their own bulk volumes. The boundary has the crystal's own composition. The parted faces keep the boundary's repeat, or a small multiple of it, with no larger reconstruction, and may keep part of the boundary. A larger repeat or a further search may find a weaker cut. Our energies of conducting compounds' boundaries have no lab check, as we found no usable measurement."}], "members": [{"member": "MoP", "note": "Few or none of the search's random starts led straight to this form, so a lower one may well exist. The grains are distorted even in their middles (an atom's neighbours lie up to 0.22 Å from their places), so the two boundaries interact. ", "r²SCAN": 3.41, "PBEsol": 3.82, "RPBE": 2.8}, {"member": "TaN", "r²SCAN": 4.56, "PBEsol": 4.85, "RPBE": 3.7}, {"member": "WC", "note": "Few or none of the search's random starts led straight to this form, so a lower one may well exist. With all its atoms free, an earlier cleaved cell's thin grains or its second boundary changed. So the half of this one around that boundary was held, which can leave the work a few per cent high.", "r²SCAN": 6.2, "PBEsol": 6.71, "RPBE": 5.35}], "agreement": {"margin": 0.04, "all methods": {"on_each_member's_sign": {"agree": 3, "disagree": 0}, "on_each_pair's_order": {"agree": 3, "disagree": 0}}, "PBEsol against r²SCAN": {"on_each_member's_sign": {"agree": 3, "disagree": 0}, "on_each_pair's_order": {"agree": 3, "disagree": 0}, "mean_difference": 0.403, "mean_absolute_difference_as_percent_of_the_mean_size": 8.5, "mean_absolute_difference_in_changes_between_members_as_percent_of_their_mean_size": 7.9}, "RPBE against r²SCAN": {"on_each_member's_sign": {"agree": 3, "disagree": 0}, "on_each_pair's_order": {"agree": 3, "disagree": 0}, "mean_difference": -0.773, "mean_absolute_difference_as_percent_of_the_mean_size": 16.4, "mean_absolute_difference_in_changes_between_members_as_percent_of_their_mean_size": 9.0}}}, {"quantity": "the excess volume, in Å³/Å²", "methods_and_checks": [{"for": ["MoP"], "about": "DFT at 0 K in the DFT code, on the lowest form that a search with potentials found, but for any that was set aside. r²SCAN relaxed it, and PBEsol and RPBE are single points, scaled to their own bulk volumes. The boundary has the crystal's own composition. The parted faces keep the boundary's repeat, with no larger reconstruction, and may keep part of the boundary. A larger repeat or a further search may find a weaker cut. Our energies of conducting compounds' boundaries have no lab check, as we found no usable measurement."}, {"for": ["TaN", "WC"], "about": "DFT at 0 K in the DFT code, on the lowest form that a search with potentials found, but for any that was set aside. r²SCAN relaxed it, and PBEsol and RPBE are single points, scaled to their own bulk volumes. The boundary has the crystal's own composition. The parted faces keep the boundary's repeat, or a small multiple of it, with no larger reconstruction, and may keep part of the boundary. A larger repeat or a further search may find a weaker cut. Our energies of conducting compounds' boundaries have no lab check, as we found no usable measurement."}], "members": [{"member": "MoP", "note": "Few or none of the search's random starts led straight to this form, so a lower one may well exist. The grains are distorted even in their middles (an atom's neighbours lie up to 0.22 Å from their places), so the two boundaries interact. ", "r²SCAN": 0.28}, {"member": "TaN", "r²SCAN": 0.46}, {"member": "WC", "note": "Few or none of the search's random starts led straight to this form, so a lower one may well exist. With all its atoms free, an earlier cleaved cell's thin grains or its second boundary changed. So the half of this one around that boundary was held, which can leave the work a few per cent high.", "r²SCAN": 0.15}]}]}